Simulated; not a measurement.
{"material": "Pnma ScAlO₃(100) on Pm-3m BaSnO₃(110)", "family": "junctions of semiconductors and insulators", "design": {"substrate": "BaSnO3", "film": "ScAlO3", "fit": 1}, "method": "One abrupt interface between two stoichiometric slabs in vacuum, at 0 K, with the film strained to the substrate. Indices are on the axes of each space group's standard setting. Each crystal was relaxed beforehand in r²SCAN+rVV10 in VASP. The learned potential PET-MAD ranked its faces and endings, and with D3 chose the arrangement, and but for magnetic metals and some other magnets set the film's thinning and inner displacements and each slab's far face, which DFT holds as they are. r²SCAN+rVV10 in our DFT code (PAW, 480 eV, dipole correction) relaxed up to 6 Å on each side of the interface, and the same atoms of each slab alone, for up to three pairs of endings. The values are those of the pair with the highest work of separation less the cost of its two cuts, which is the potential's less what the bare slabs gain in DFT. Band edges are those of the unstrained bulk crystals in HSE06, plus any spin–orbit shift from r²SCAN in VASP, lined up by the atoms' potentials in each slab's middle, and followed to the interface along any field there.", "check_against_measurements": {"summary": "The valence offsets were compared with published measurements on 103 pairs, whatever face was measured, and the conduction offsets on 40, many of them derived from measured gaps. They were 0.91 and 0.93 eV off (root mean square). Half of the valence offsets were within 0.38 eV, but 19 missed by over 1 eV, and the worst by 3.9 eV. Sorted afterwards, those with a face that is said to be made neutral by a partly filled plane, or with a warning of a field, did no better than predicting no change, and those with a gap of over 6 eV were about 1.2 eV off. The work and the dipole are unchecked. About a fifth of the library was added after this comparison: most of its magnets, ordered alloys and semimetals, every crystal of over 24 atoms, and those with Pr, Nd or a noble gas.", "properties": {"valence offset": {"bar": "missed, with a mean error in a change of 0.92 eV, against a bar of 0.35 and 1.76 for predicting no change", "least_change_taken_as_resolved": "0.95 eV"}, "conduction offset": {"bar": "missed, with a mean error in a change of 0.70 eV, against a bar of 0.35 and 1.42 for predicting no change", "least_change_taken_as_resolved": "0.95 eV"}}}, "warnings": ["Nothing tests how far the two crystals would react in time, or whether this interface could be grown. Other faces, endings or oxygen contents can give very different values."], "caution": "Some of these results are doubtful; see the notes after them.", "substrate": {"formula": "BaSnO3", "space_group": "Pm-3m", "lattice_lengths_A": [4.123, 4.123, 4.123], "face": "(110)", "cells_in_the_ending": 1, "outer_planes_before_relaxing": "O, BaSnO at 1.5 Å, O₂ at 2.9 Å (the cut goes through a plane of O₂, and leaves it partly filled, with O)", "on_the_relaxed_bare_face": "each element's outermost atom lies at a depth of 0.0 Å for O, 1.0 Å for Ba and 1.2 Å for Sn", "hse06_gap_eV": 2.58, "r2scan_rvv10_gap_without_spin_orbit_coupling_eV": 1.63, "spin_orbit_coupling_included": true, "bare_ionisation_energy_eV": 7.59, "bare_electron_affinity_eV": 5.0}, "film": {"formula": "ScAlO3", "space_group": "Pnma", "lattice_lengths_A": [5.224, 7.183, 4.926], "face": "(100)", "cells_in_the_ending": 1, "outer_planes_before_relaxing": "O₂, ScO at 0.7 Å, Al₂O at 1.1 Å, Sc at 1.4 Å", "on_the_relaxed_bare_face": "each element's outermost atom lies at a depth of 0.0 Å for O, 0.6 Å for Sc and 0.9 Å for Al", "note": "The lattice lengths are the unstrained crystal's, and the bare levels the strained film's.", "hse06_gap_eV": 6.54, "r2scan_rvv10_gap_without_spin_orbit_coupling_eV": 5.15, "spin_orbit_coupling_included": false, "bare_ionisation_energy_eV": 7.96, "bare_electron_affinity_eV": 1.42}, "fit": "2 cells of ScAlO₃(100) on 3 of BaSnO₃(110), with [010] along [1-11], in 72.1 Å² and 245 atoms; the film is strained by +2.5% and −0.6% in the plane and −0.4% along its normal", "values": {"valence_offset_eV": 0.28, "conduction_offset_eV": 4.23, "work_of_separation_J_per_m2": 2.15, "shortest_distance_across_A": 1.79, "interface_dipole_eV": 0.65, "alignment": "staggered (type II), with the lower conduction edge in BaSnO₃ and the higher valence edge in ScAlO₃"}, "standard_errors": {}, "definitions": {"valence_offset_eV": "The film's valence edge less the substrate's.", "conduction_offset_eV": "The film's conduction edge less the substrate's.", "work_of_separation_J_per_m2": "The energy to part the interface into two relaxed slabs, with the film still strained.", "shortest_distance_across_A": "The shortest distance between an atom of the substrate and one of the film.", "interface_dipole_eV": "How far joining raises the film's levels against the substrate's, from where a common vacuum level puts them."}, "search": ["the learned potential PET-MAD, with D3's dispersion, relaxed 32 placings, and has a work of separation of 2.31 J/m² for this one", "BaSnO₃ ends, before relaxing and in one cell of its face, in O, BaSnO at 1.5 Å, O₂ at 2.9 Å (the cut goes through a plane of O₂, and leaves it partly filled, with O)", "ScAlO₃ ends, before relaxing and in one cell of its face, in O₂, ScO at 0.7 Å, Al₂O at 1.1 Å, Sc at 1.4 Å"], "other_endings": [], "bonding": "shortest distance across 1.79 Å (Al–O, the film's atom first); contacts within 1.17 times their covalent radii and 0.7 Å of both atoms' shortest: Al–O 2.8 per nm² at 1.79–1.81 Å, O–Sn 4.2 per nm² at 2.01–2.11 Å, Sc–O 5.5 per nm² at 2.05–2.44 Å, O–Ba 4.2 per nm² at 2.56–2.70 Å, Al–Ba 1.4 per nm² at 3.33 Å", "structure": {"cell_A": [[4.123, 5.831, 0.0], [-8.247, 5.831, 0.0], [0.0, 0.0, 51.2]], "symbols": "O Ba Sn O O O Ba Sn O O O Ba Sn O O O Ba Sn O O O Ba Sn O O O Ba Sn O O O Ba Sn O O O Ba Sn O O O Ba Sn O O O Ba Sn O O O Ba Sn O O O Ba Sn O O O Ba Sn O O O Ba Sn O O O Ba Sn O O O Ba Sn O O O Ba Sn O O O Ba Sn O O O Ba Sn O O O Ba Sn O O O Ba Sn O O O O Sc O Al Al O Sc O O O O Sc O Al Al O Sc O O O O Sc O Al Al O Sc O O O O Sc O Al Al O Sc O O O O Sc O Al Al O Sc O O O O Sc O Al Al O Sc O O O O Sc O Al Al O Sc O O O O Sc O Al Al O Sc O O O O Sc O Al Al O Sc O O O O Sc O Al Al O Sc O O O O Sc O Al Al O Sc O O O O Sc O Al Al O Sc O O O O Sc O Al Al O Sc O O O O Sc O Al Al O Sc O O", "substrate_atoms": 105, "positions_from_the_learned_potential_A": [[-6.18, 4.47, 6.54], [-4.12, 5.68, 7.55], [-2.06, 8.81, 7.79], [-4.12, 8.45, 7.7], [-2.06, 7.14, 8.99], [-2.07, 10.06, 9.36], [-4.13, 8.72, 10.67], [-2.06, 5.83, 10.63], [-4.12, 5.85, 10.62], [-2.06, 10.2, 12.1], [-2.06, 7.29, 12.1], [-4.12, 5.83, 13.55], [-2.06, 8.75, 13.55], [-4.12, 8.75, 13.55], [-2.06, 7.29, 15.01], [-2.06, 10.2, 15.01], [-4.12, 8.75, 16.47], [-2.06, 5.83, 16.47], [-4.12, 5.83, 16.47], [-2.06, 10.2, 17.93], [-2.06, 7.29, 17.93], [-4.12, 5.83, 19.38], [-2.06, 8.75, 19.38], [-4.12, 8.75, 19.38], [-2.06, 7.29, 20.84], [-2.06, 10.2, 20.84], [-4.16, 8.74, 22.23], [-2.06, 5.82, 22.27], [-4.14, 5.84, 22.29], [-6.23, 4.44, 23.88], [-1.93, 7.22, 23.8], [-4.12, 5.75, 25.03], [-2.11, 8.72, 25.16], [-4.11, 8.37, 24.85], [-5.14, 5.27, 27.34], [2.06, 4.47, 6.54], [-4.12, 11.52, 7.55], [2.06, 2.97, 7.79], [0.0, 2.62, 7.7], [-6.18, 7.14, 8.99], [2.06, 4.23, 9.36], [-0.0, 2.89, 10.67], [-6.19, 5.83, 10.63], [-0.0, 0.02, 10.62], [2.06, 4.37, 12.1], [-6.18, 7.29, 12.1], [0.0, 0.0, 13.55], [-6.18, 8.75, 13.55], [-0.0, 2.92, 13.55], [-6.18, 7.29, 15.01], [2.06, 4.37, 15.01], [-0.0, 2.92, 16.47], [-6.18, 5.83, 16.47], [0.0, 0.0, 16.47], [2.06, 4.37, 17.93], [-6.18, 7.29, 17.93], [0.0, 0.0, 19.38], [2.06, 2.92, 19.38], [-0.0, 2.92, 19.38], [-6.18, 7.29, 20.84], [2.06, 4.37, 20.84], [-0.01, 2.92, 22.29], [-6.22, 5.84, 22.28], [-4.13, 11.65, 22.25], [2.15, 4.41, 23.79], [-6.35, 7.27, 23.73], [4.05, 5.8, 25.26], [-6.22, 8.7, 25.19], [0.02, 3.28, 25.04], [-5.34, 9.58, 26.73], [-2.06, 4.47, 6.54], [0.0, 5.68, 7.55], [-2.06, 2.97, 7.79], [0.0, 8.45, 7.7], [2.06, 7.14, 8.99], [-2.07, 4.23, 9.36], [-0.0, 8.72, 10.67], [2.06, 5.83, 10.63], [-0.0, 5.85, 10.62], [-2.06, 4.37, 12.1], [2.06, 7.29, 12.1], [-0.0, 5.83, 13.55], [-2.06, 2.92, 13.55], [0.0, 8.75, 13.55], [-2.06, 1.46, 15.01], [-2.06, 4.37, 15.01], [-0.0, 8.75, 16.47], [2.06, 5.83, 16.47], [-0.0, 5.83, 16.47], [-2.06, 4.37, 17.93], [-2.06, 1.46, 17.93], [-0.0, 5.83, 19.38], [-2.06, 2.92, 19.38], [-0.0, 8.75, 19.38], [-2.06, 1.46, 20.84], [-2.06, 4.37, 20.84], [-4.09, 2.92, 22.28], [2.09, 5.83, 22.3], [0.03, 5.84, 22.28], [-2.14, 4.37, 23.72], [-1.98, 1.45, 23.94], [0.06, 5.91, 25.01], [-1.99, 3.05, 25.35], [-0.02, 8.71, 25.16], [-2.19, 4.67, 26.65], [-4.51, 9.34, 44.66], [-6.38, 6.68, 44.65], [-2.86, 10.55, 44.03], [-3.16, 6.39, 44.16], [-3.57, 4.64, 43.72], [-1.65, 7.36, 43.72], [3.78, 5.86, 43.72], [-4.76, 7.52, 43.69], [-2.67, 8.74, 42.85], [-5.21, 5.14, 42.85], [-5.27, 9.57, 42.15], [-6.86, 7.32, 42.15], [-0.77, 9.08, 41.58], [-4.27, 7.18, 41.5], [-5.78, 6.1, 41.25], [-3.76, 8.96, 41.24], [-3.19, 10.79, 41.08], [1.47, 3.12, 40.85], [-2.25, 8.47, 40.21], [-4.81, 4.84, 40.21], [-4.8, 9.21, 39.65], [-6.35, 6.99, 39.64], [-2.64, 10.4, 38.97], [-3.21, 6.42, 38.86], [-3.75, 4.62, 38.63], [-1.69, 7.54, 38.63], [3.96, 5.73, 38.4], [-4.85, 7.59, 38.28], [-2.7, 8.78, 37.62], [-5.26, 5.17, 37.62], [-5.26, 9.54, 37.04], [-6.82, 7.32, 37.04], [-0.73, 9.05, 36.38], [-4.28, 7.19, 36.26], [-5.81, 6.08, 36.03], [-3.75, 8.99, 36.03], [-3.21, 10.8, 35.8], [1.48, 3.11, 35.68], [-2.23, 8.45, 35.02], [-4.8, 4.83, 35.02], [-4.8, 9.21, 34.44], [-6.35, 6.99, 34.44], [-2.64, 10.4, 33.77], [-3.21, 6.42, 33.66], [-3.75, 4.62, 33.43], [-1.69, 7.54, 33.43], [3.96, 5.73, 33.2], [-4.85, 7.59, 33.08], [-2.7, 8.78, 32.41], [-5.26, 5.17, 32.41], [-5.26, 9.54, 31.85], [-6.81, 7.34, 31.85], [-0.69, 9.08, 31.18], [-4.28, 7.21, 31.06], [-5.8, 6.09, 30.84], [-3.75, 9.03, 30.82], [-3.2, 10.82, 30.6], [1.5, 3.1, 30.47], [-2.22, 8.58, 29.83], [-4.7, 4.87, 29.88], [-4.83, 9.18, 29.27], [-6.36, 6.95, 29.25], [-2.56, 10.53, 28.53], [-3.13, 6.5, 28.41], [-3.71, 4.57, 28.2], [-1.65, 7.7, 28.39], [3.99, 5.7, 28.01], [-4.92, 7.59, 27.9], [-2.56, 8.69, 27.14], [-6.65, 7.33, 26.66], [-0.39, 6.42, 44.66], [-2.26, 3.77, 44.65], [1.27, 7.63, 44.03], [0.96, 3.48, 44.16], [0.55, 1.73, 43.72], [2.47, 4.45, 43.72], [-0.34, 8.77, 43.72], [-0.63, 4.61, 43.69], [1.45, 5.83, 42.85], [-1.09, 2.23, 42.85], [-1.15, 6.65, 42.15], [-2.74, 4.41, 42.15], [3.35, 6.16, 41.58], [-0.15, 4.26, 41.5], [-1.66, 3.18, 41.25], [0.37, 6.05, 41.24], [0.93, 7.87, 41.08], [-2.65, 6.03, 40.85], [1.88, 5.55, 40.21], [-0.69, 1.92, 40.21], [-0.67, 6.29, 39.65], [-2.23, 4.07, 39.64], [1.48, 7.49, 38.97], [0.91, 3.51, 38.86], [0.38, 1.7, 38.63], [2.44, 4.62, 38.63], [-0.16, 8.65, 38.4], [-0.73, 4.67, 38.28], [1.42, 5.87, 37.62], [-1.14, 2.25, 37.62], [-1.14, 6.62, 37.04], [-2.7, 4.41, 37.04], [3.39, 6.13, 36.38], [-0.16, 4.27, 36.26], [-1.69, 3.16, 36.03], [0.38, 6.08, 36.03], [0.91, 7.88, 35.8], [-2.64, 6.03, 35.68], [1.89, 5.53, 35.02], [-0.67, 1.92, 35.02], [-0.67, 6.29, 34.44], [-2.23, 4.07, 34.44], [1.48, 7.49, 33.77], [0.91, 3.51, 33.66], [0.38, 1.7, 33.43], [2.44, 4.62, 33.43], [-0.16, 8.65, 33.2], [-0.73, 4.67, 33.08], [1.42, 5.87, 32.41], [-1.14, 2.25, 32.41], [-1.16, 6.59, 31.85], [-2.71, 4.39, 31.86], [3.4, 6.11, 31.14], [-0.18, 4.26, 31.04], [-1.7, 3.13, 30.83], [0.37, 6.08, 30.86], [0.91, 7.86, 30.63], [-2.69, 5.98, 30.47], [1.87, 5.48, 29.85], [-0.71, 1.88, 29.79], [-0.72, 6.32, 29.26], [-2.25, 4.11, 29.3], [1.44, 7.37, 28.56], [0.9, 3.4, 28.48], [0.34, 1.65, 28.13], [2.41, 4.65, 28.19], [-0.06, 8.59, 28.04], [-0.66, 4.58, 28.09], [1.09, 5.73, 27.37], [-1.27, 2.2, 27.17]], "relaxed_positions_A": [[-6.18, 4.47, 6.54], [-4.12, 5.68, 7.55], [-2.06, 8.81, 7.79], [-4.12, 8.45, 7.7], [-2.06, 7.14, 8.99], [-2.07, 10.06, 9.36], [-4.13, 8.72, 10.67], [-2.06, 5.83, 10.63], [-4.12, 5.85, 10.62], [-2.06, 10.2, 12.1], [-2.06, 7.29, 12.1], [-4.12, 5.83, 13.55], [-2.06, 8.75, 13.55], [-4.12, 8.75, 13.55], [-2.06, 7.29, 15.01], [-2.06, 10.2, 15.01], [-4.12, 8.75, 16.47], [-2.06, 5.83, 16.47], [-4.12, 5.83, 16.47], [-2.06, 10.2, 17.93], [-2.06, 7.29, 17.93], [-4.12, 5.83, 19.38], [-2.06, 8.75, 19.38], [-4.12, 8.75, 19.38], [-2.06, 7.29, 20.84], [-2.06, 10.2, 20.84], [-4.16, 8.74, 22.25], [-2.06, 5.82, 22.28], [-4.14, 5.84, 22.27], [-6.23, 4.43, 23.88], [-1.92, 7.23, 23.79], [-4.12, 5.75, 25.06], [-2.1, 8.71, 25.17], [-4.1, 8.37, 24.84], [-5.16, 5.24, 27.33], [2.06, 4.47, 6.54], [-4.12, 11.52, 7.55], [2.06, 2.97, 7.79], [0.0, 2.62, 7.7], [-6.18, 7.14, 8.99], [2.06, 4.23, 9.36], [-0.0, 2.89, 10.67], [-6.19, 5.83, 10.63], [-0.0, 0.02, 10.62], [2.06, 4.37, 12.1], [-6.18, 7.29, 12.1], [0.0, 0.0, 13.55], [-6.18, 8.75, 13.55], [0.0, 2.92, 13.55], [-6.18, 7.29, 15.01], [2.06, 4.37, 15.01], [0.0, 2.92, 16.47], [-6.18, 5.83, 16.47], [0.0, 0.0, 16.47], [2.06, 4.37, 17.93], [-6.18, 7.29, 17.93], [0.0, 0.0, 19.38], [2.06, 2.92, 19.38], [0.0, 2.92, 19.38], [-6.18, 7.29, 20.84], [2.06, 4.37, 20.84], [-0.01, 2.92, 22.31], [-6.21, 5.84, 22.29], [-4.13, 11.64, 22.22], [2.15, 4.41, 23.78], [-6.34, 7.27, 23.72], [4.04, 5.8, 25.3], [-6.21, 8.69, 25.19], [0.03, 3.27, 25.0], [-5.34, 9.59, 26.72], [-2.06, 4.47, 6.54], [0.0, 5.68, 7.55], [-2.06, 2.97, 7.79], [0.0, 8.45, 7.7], [2.06, 7.14, 8.99], [-2.07, 4.23, 9.36], [-0.0, 8.72, 10.67], [2.06, 5.83, 10.63], [-0.0, 5.85, 10.62], [-2.06, 4.37, 12.1], [2.06, 7.29, 12.1], [0.0, 5.83, 13.55], [-2.06, 2.92, 13.55], [0.0, 8.75, 13.55], [-2.06, 1.46, 15.01], [-2.06, 4.37, 15.01], [0.0, 8.75, 16.47], [2.06, 5.83, 16.47], [0.0, 5.83, 16.47], [-2.06, 4.37, 17.93], [-2.06, 1.46, 17.93], [0.0, 5.83, 19.38], [-2.06, 2.92, 19.38], [0.0, 8.75, 19.38], [-2.06, 1.46, 20.84], [-2.06, 4.37, 20.84], [-4.08, 2.91, 22.31], [2.09, 5.84, 22.31], [0.03, 5.84, 22.26], [-2.13, 4.36, 23.71], [-1.98, 1.45, 23.92], [0.07, 5.91, 25.02], [-1.98, 3.05, 25.35], [-0.01, 8.71, 25.14], [-2.15, 4.69, 26.61], [-4.53, 9.33, 44.67], [-6.4, 6.68, 44.66], [-2.87, 10.55, 44.04], [-3.18, 6.39, 44.16], [-3.59, 4.64, 43.73], [-1.67, 7.36, 43.73], [3.76, 5.85, 43.73], [-4.77, 7.52, 43.7], [-2.69, 8.74, 42.86], [-5.23, 5.14, 42.86], [-5.29, 9.57, 42.16], [-6.88, 7.32, 42.16], [-0.79, 9.07, 41.59], [-4.29, 7.18, 41.51], [-5.8, 6.09, 41.25], [-3.77, 8.96, 41.25], [-3.21, 10.78, 41.09], [1.46, 3.11, 40.86], [-2.26, 8.46, 40.22], [-4.83, 4.83, 40.22], [-4.81, 9.2, 39.66], [-6.37, 6.99, 39.65], [-2.66, 10.4, 38.98], [-3.23, 6.42, 38.87], [-3.76, 4.62, 38.64], [-1.7, 7.53, 38.64], [3.95, 5.73, 38.41], [-4.87, 7.59, 38.29], [-2.72, 8.78, 37.63], [-5.28, 5.16, 37.63], [-5.28, 9.54, 37.05], [-6.84, 7.32, 37.05], [-0.75, 9.04, 36.39], [-4.3, 7.19, 36.27], [-5.83, 6.08, 36.04], [-3.76, 8.99, 36.04], [-3.23, 10.8, 35.81], [1.47, 3.11, 35.69], [-2.25, 8.44, 35.03], [-4.81, 4.83, 35.03], [-4.81, 9.2, 34.45], [-6.37, 6.99, 34.45], [-2.66, 10.4, 33.78], [-3.23, 6.42, 33.67], [-3.76, 4.62, 33.44], [-1.7, 7.53, 33.44], [3.95, 5.73, 33.21], [-4.87, 7.59, 33.09], [-2.72, 8.78, 32.42], [-5.28, 5.16, 32.42], [-5.28, 9.54, 31.85], [-6.83, 7.33, 31.85], [-0.71, 9.07, 31.21], [-4.29, 7.2, 31.07], [-5.82, 6.08, 30.85], [-3.77, 9.02, 30.83], [-3.22, 10.82, 30.6], [1.48, 3.1, 30.48], [-2.24, 8.57, 29.83], [-4.73, 4.86, 29.88], [-4.83, 9.18, 29.26], [-6.36, 6.94, 29.24], [-2.58, 10.52, 28.55], [-3.15, 6.48, 28.42], [-3.75, 4.56, 28.25], [-1.66, 7.68, 28.4], [3.97, 5.71, 28.0], [-4.92, 7.59, 27.91], [-2.57, 8.65, 27.12], [-6.65, 7.32, 26.66], [-0.41, 6.42, 44.67], [-2.28, 3.77, 44.66], [1.25, 7.63, 44.04], [0.94, 3.47, 44.16], [0.53, 1.73, 43.73], [2.45, 4.45, 43.73], [-0.36, 8.77, 43.73], [-0.65, 4.61, 43.7], [1.44, 5.82, 42.86], [-1.11, 2.22, 42.86], [-1.17, 6.65, 42.16], [-2.75, 4.4, 42.16], [3.33, 6.16, 41.59], [-0.17, 4.26, 41.51], [-1.68, 3.18, 41.25], [0.35, 6.04, 41.25], [0.91, 7.87, 41.09], [-2.67, 6.03, 40.86], [1.86, 5.55, 40.22], [-0.7, 1.92, 40.22], [-0.69, 6.29, 39.66], [-2.25, 4.07, 39.65], [1.46, 7.48, 38.98], [0.89, 3.51, 38.87], [0.36, 1.7, 38.64], [2.42, 4.62, 38.64], [-0.18, 8.64, 38.41], [-0.75, 4.67, 38.29], [1.41, 5.86, 37.63], [-1.16, 2.25, 37.63], [-1.16, 6.62, 37.05], [-2.71, 4.41, 37.05], [3.38, 6.13, 36.39], [-0.18, 4.27, 36.27], [-1.7, 3.16, 36.04], [0.36, 6.07, 36.04], [0.9, 7.88, 35.81], [-2.66, 6.02, 35.69], [1.88, 5.53, 35.03], [-0.69, 1.91, 35.03], [-0.69, 6.29, 34.45], [-2.25, 4.07, 34.45], [1.46, 7.48, 33.78], [0.89, 3.51, 33.67], [0.36, 1.7, 33.44], [2.42, 4.62, 33.44], [-0.18, 8.64, 33.21], [-0.75, 4.67, 33.09], [1.41, 5.86, 32.42], [-1.16, 2.25, 32.42], [-1.17, 6.6, 31.85], [-2.73, 4.39, 31.86], [3.38, 6.11, 31.16], [-0.19, 4.26, 31.04], [-1.72, 3.13, 30.84], [0.35, 6.08, 30.87], [0.89, 7.86, 30.63], [-2.7, 5.99, 30.49], [1.86, 5.48, 29.84], [-0.73, 1.88, 29.79], [-0.74, 6.32, 29.26], [-2.26, 4.1, 29.3], [1.43, 7.37, 28.57], [0.89, 3.39, 28.47], [0.34, 1.64, 28.14], [2.4, 4.64, 28.19], [-0.08, 8.58, 28.05], [-0.67, 4.58, 28.1], [1.07, 5.73, 27.37], [-1.28, 2.19, 27.15]], "largest_force_eV_per_A": 0.073}, "notes_on_the_results": {"warnings": ["BaSnO₃'s bare levels, and so the dipole, are those of its partly filled plane, and may be far from a real surface's. So may the line-up, where the crystals hardly bond.", "The joined cell has rearranged, moving an atom of O in BaSnO₃ by 1.5 Å and an atom of O in ScAlO₃ by 2.6 Å, and another search could end elsewhere.", "The crystals have begun to react or mix, and the values include that. These atoms have lost at least half of their shortest bonds to their own crystal, and are bonded to the other: 1 O of BaSnO₃ (from Sn to Al)."]}, "run_times": ["structure search with the learned potential PET-MAD and D3 (245 atoms): 979 s on 16 vCPUs (AMD EPYC).", "r²SCAN+rVV10 potentials and edges of a bulk crystal in our DFT code, 2 runs (5 to 20 atoms): 5 to 8 s each on 16 vCPUs (AMD EPYC).", "HSE06 band edges of a bulk crystal in our DFT code, 2 runs (5 to 20 atoms): 6 to 11 s each on 16 vCPUs (AMD EPYC).", "r²SCAN+rVV10 relaxation of a slab in our DFT code, 3 runs (105 to 245 atoms): 55 to 518 s each on 16 vCPUs (AMD EPYC, Intel Xeon).", "r²SCAN+rVV10 single point of a slab in our DFT code, 3 runs (105 to 245 atoms): 57 to 312 s each on 16 vCPUs (AMD EPYC)."]}